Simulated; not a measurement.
{"material": "P6₃/mmc Zr₂InN(0001) on P3₁21 Te(10-10)", "family": "metals on semiconductors and insulators", "design": {"substrate": "Te", "film": "Zr2InN", "fit": 1}, "method": "One abrupt interface between two stoichiometric slabs in vacuum, at 0 K, with the film strained to the substrate. Indices are on the axes of each space group's standard setting. Each crystal was relaxed beforehand in r²SCAN+rVV10 in VASP. The learned potential PET-MAD ranked its faces and endings, and with D3 chose the arrangement, and but for magnetic metals and some other magnets set the film's thinning and inner displacements and each slab's far face, which DFT holds as they are. r²SCAN+rVV10 in our DFT code (PAW, 480 eV, dipole correction) relaxed up to 6 Å on each side of the interface, and the same atoms of each slab alone, for up to three pairs of endings. The values are those of the pair with the highest work of separation less the cost of its two cuts, which is the potential's less what the bare slabs gain in DFT. Band edges are those of the unstrained bulk crystals in HSE06, plus any spin–orbit shift from r²SCAN in VASP, lined up by the atoms' potentials in each slab's middle, and followed to the interface along any field there.", "check_against_measurements": {"summary": "The barriers were compared with published measurements on 249 pairs, whatever face was measured and with a pair's two barriers related by its measured gap, and were 0.45 eV off for electrons and 0.53 for holes (root mean square), with the largest misses on wide gaps. Their differences between two substrates under one metal beat predicting none, though for electrons only narrowly without the gaps of over 5 eV, but those between two metals on one substrate didn't: they were 0.44 eV off against 0.38, though 70% of those measured at 0.2 eV or more had the right sign. The works were compared with those of 62 pairs, mostly from liquid drops on ceramics or glass and then raised by 28% (the median by which the solid metals' calculated surface energies exceed their liquids' measured surface tensions), and were 0.76 J/m² too high on average, most of all on nitrides, SiC and diamond, and their differences were worse than predicting none (1.04 against 0.54 J/m²). The dipole is unchecked. Where two metals' barriers were calculated to differ by 0.65 eV or more, the measured difference was typically a third of that, so a ranking of metals is the calculation's, and may not hold in real contacts. The 25 electron barriers that were calculated at 0.6 eV or less, with 1.5 eV or more for holes, were 0.5 eV too low on average. About a fifth of the library was added after this comparison: most of its magnets, ordered alloys and semimetals, every crystal of over 24 atoms, and those with Pr, Nd or a noble gas. Eleven electron barriers with those metals, seven of them Cr's, were then 0.77 eV off, or 0.43 without Cr on BN, which was 2.2 eV too low. Three more were stopped unfinished.", "properties": {"electron barrier": {"bar": "missed, with an error in a change of substrate of 0.63 eV, against a bar of 0.40 and 1.31 for predicting no change", "least_change_taken_as_resolved": "0.65 eV"}, "hole barrier": {"bar": "missed, with an error in a change of substrate of 0.80 eV, against a bar of 0.40 and 1.71 for predicting no change", "least_change_taken_as_resolved": "0.8 eV"}}, "failed": {"a barrier's change between two metals on one substrate": "an error of 0.44 eV, against a bar of 0.40 and 0.38 for predicting no change", "work of separation": "an error in a change of 1.04 J/m², against a bar of 0.45 and 0.54 for predicting no change"}}, "known_limit": "Against measurements of liquid metals on crystals with a gap, this method's works of separation did worse than predicting no change. They are those of ideal, clean faces, and can be many times the measured ones, above all on diamond, SiC and nitrides.", "warnings": ["Nothing tests whether the two crystals would react, or whether this interface could be grown. Other faces, endings or oxygen contents can give very different values."], "caution": "Some of these results are doubtful; see the notes after them.", "substrate": {"formula": "Te", "space_group": "P3_121", "lattice_lengths_A": [4.467, 4.467, 5.95], "face": "(10-10)", "cells_in_the_ending": 1, "outer_planes_before_relaxing": "Te, Te at 1.0 Å, Te at 2.1 Å", "hse06_gap_eV": 0.41, "r2scan_rvv10_gap_without_spin_orbit_coupling_eV": 0.34, "spin_orbit_coupling_included": true, "bare_ionisation_energy_eV": 4.7, "bare_electron_affinity_eV": 4.29}, "film": {"formula": "Zr2InN", "space_group": "P6_3/mmc", "lattice_lengths_A": [3.285, 3.285, 14.876], "face": "(0001)", "cells_in_the_ending": 1, "outer_planes_before_relaxing": "Zr, N at 1.3 Å, Zr at 2.5 Å", "note": "The lattice lengths are the unstrained crystal's, and the bare levels the strained film's.", "bare_work_function_eV": 4.66}, "fit": "8 cells of Zr₂InN(0001) on 3 of Te(10-10), with [1-100] along [0001], in 79.7 Å² and 118 atoms; the film is strained by +4.6% and +2.0% in the plane and −2.5% along its normal", "values": {"electron_barrier_eV": 0.32, "hole_barrier_eV": 0.09, "work_of_separation_J_per_m2": 3.44, "shortest_distance_across_A": 2.8, "interface_dipole_eV": 0.05}, "standard_errors": {}, "definitions": {"electron_barrier_eV": "The substrate's conduction edge less the Fermi level.", "hole_barrier_eV": "The Fermi level less the substrate's valence edge.", "work_of_separation_J_per_m2": "The energy to part the interface into two relaxed slabs, with the film still strained.", "shortest_distance_across_A": "The shortest distance between an atom of the substrate and one of the film.", "interface_dipole_eV": "How far joining raises the film's levels against the substrate's, from where a common vacuum level puts them."}, "search": ["the learned potential PET-MAD, with D3's dispersion, relaxed 32 placings of 2 pairs of endings, and has a work of separation of 3.50 J/m² for this one", "Te ends, before relaxing and in one cell of its face, in Te, Te at 1.0 Å, Te at 2.1 Å", "Zr₂InN ends, before relaxing and in one cell of its face, in Zr, N at 1.3 Å, Zr at 2.5 Å"], "other_endings": [], "bonding": "shortest distance across 2.80 Å (Zr–Te, the film's atom first); contacts within 1.17 times their covalent radii and 0.7 Å of both atoms' shortest: Zr–Te 22.6 per nm² at 2.80–3.15 Å", "structure": {"cell_A": [[0.0, 5.95, 0.0], [-13.4, 0.0, 0.0], [0.0, 0.0, 50.4]], "symbols": "Te Te Te Te Te Te Te Te Te Te Te Te Te Te Te Te Te Te Te Te Te Te Te Te Te Te Te Te Te Te Te Te Te Te Te Te Te Te Te Te Te Te Te Te Te Te Te Te Te Te Te Te Te Te In Zr N Zr In Zr N Zr In Zr N Zr In Zr N Zr In Zr N Zr In Zr N Zr In Zr N Zr In Zr N Zr In Zr N Zr In Zr N Zr In Zr N Zr In Zr N Zr In Zr N Zr In Zr N Zr In Zr N Zr In Zr N Zr", "substrate_atoms": 54, "positions_from_the_learned_potential_A": [[-6.18, 5.84, 7.25], [-7.86, 1.9, 8.16], [-6.12, 3.88, 9.28], [-8.36, 5.94, 11.17], [-5.65, 1.98, 12.18], [-8.34, 3.97, 13.21], [-6.11, 0.0, 15.03], [-7.88, 1.98, 16.05], [-6.11, 3.97, 17.08], [-8.34, 0.0, 18.89], [-5.65, 1.98, 19.92], [-8.34, 3.97, 20.95], [-6.11, 0.0, 22.76], [-7.88, 1.98, 23.79], [-5.69, 4.48, 25.05], [-8.74, 0.9, 26.15], [-5.89, 0.1, 28.95], [-8.52, 3.61, 28.94], [-1.72, 5.84, 7.25], [-3.4, 1.9, 8.16], [-1.65, 3.88, 9.28], [-3.89, 5.94, 11.17], [-1.18, 1.98, 12.18], [-3.87, 3.97, 13.21], [-1.64, 0.0, 15.03], [-3.42, 1.98, 16.05], [-1.64, 3.97, 17.08], [-3.87, 0.0, 18.89], [-1.18, 1.98, 19.92], [-3.87, 3.97, 20.95], [-1.64, 0.0, 22.76], [-3.42, 1.98, 23.79], [-1.18, 4.54, 25.08], [-4.33, 0.81, 26.09], [-1.83, 0.1, 28.94], [-3.84, 3.03, 28.91], [-10.65, 5.84, 7.25], [-12.33, 1.9, 8.16], [-10.58, 3.88, 9.28], [-12.83, 5.94, 11.17], [-10.12, 1.98, 12.18], [-12.81, 3.97, 13.21], [-10.57, 0.0, 15.03], [-12.35, 1.98, 16.05], [-10.57, 3.97, 17.08], [-12.81, 0.0, 18.89], [-10.12, 1.98, 19.92], [-12.81, 3.97, 20.95], [-10.57, 0.0, 22.76], [-12.35, 1.98, 23.79], [-10.12, 4.58, 25.11], [-13.26, 0.89, 26.14], [-10.58, 0.7, 28.96], [-12.6, 3.61, 28.94], [-2.18, 5.87, 43.15], [-3.85, 4.87, 40.7], [-2.17, 3.89, 39.52], [-2.17, 5.87, 38.31], [-3.85, 4.87, 35.88], [-2.2, 5.91, 33.48], [-2.18, 3.94, 32.24], [-3.85, 4.93, 30.97], [-5.53, 5.87, 43.15], [-7.2, 4.87, 40.7], [-5.52, 3.89, 39.52], [-5.52, 5.87, 38.31], [-7.2, 4.87, 35.88], [-5.5, 5.9, 33.48], [-5.51, 3.94, 32.24], [-7.22, 4.87, 31.14], [-3.85, 2.9, 43.15], [-5.53, 1.9, 40.7], [-3.85, 0.91, 39.52], [-3.85, 2.9, 38.31], [-5.52, 1.89, 35.88], [-3.85, 2.96, 33.46], [-3.85, 0.98, 32.21], [-5.5, 1.94, 31.05], [-8.88, 5.87, 43.15], [-10.55, 4.87, 40.7], [-8.87, 3.89, 39.52], [-8.87, 5.87, 38.31], [-10.55, 4.87, 35.88], [-8.89, 5.84, 33.5], [-8.88, 3.84, 32.35], [-10.55, 4.72, 31.0], [-7.2, 2.9, 43.15], [-8.88, 1.9, 40.7], [-7.2, 0.91, 39.52], [-7.2, 2.9, 38.31], [-8.87, 1.89, 35.88], [-7.18, 2.87, 33.48], [-7.2, 0.91, 32.29], [-8.91, 1.83, 31.08], [-12.22, 5.87, 43.15], [-0.5, 4.87, 40.7], [-12.22, 3.89, 39.52], [-12.22, 5.87, 38.31], [-0.5, 4.87, 35.88], [-12.21, 5.84, 33.5], [-12.21, 3.84, 32.36], [-0.49, 4.88, 31.15], [-10.55, 2.9, 43.15], [-12.23, 1.9, 40.7], [-10.55, 0.91, 39.52], [-10.55, 2.9, 38.31], [-12.22, 1.89, 35.88], [-10.54, 2.88, 33.52], [-10.55, 0.87, 32.36], [-12.19, 1.84, 31.1], [-0.5, 2.9, 43.15], [-2.18, 1.9, 40.7], [-0.5, 0.91, 39.52], [-0.5, 2.9, 38.31], [-2.17, 1.89, 35.88], [-0.51, 2.88, 33.49], [-0.5, 0.91, 32.29], [-2.19, 1.94, 31.05]], "relaxed_positions_A": [[-6.18, 5.84, 7.25], [-7.86, 1.9, 8.16], [-6.12, 3.88, 9.28], [-8.36, 5.94, 11.17], [-5.65, 1.98, 12.18], [-8.34, 3.97, 13.21], [-6.11, 0.0, 15.03], [-7.88, 1.98, 16.05], [-6.11, 3.97, 17.08], [-8.34, 0.0, 18.89], [-5.65, 1.98, 19.92], [-8.34, 3.97, 20.95], [-6.11, 0.0, 22.76], [-7.88, 1.98, 23.79], [-5.7, 4.48, 25.01], [-8.67, 0.87, 26.13], [-5.85, 0.11, 28.96], [-8.44, 3.56, 28.96], [-1.72, 5.84, 7.25], [-3.4, 1.9, 8.16], [-1.65, 3.88, 9.28], [-3.89, 5.94, 11.17], [-1.18, 1.98, 12.18], [-3.87, 3.97, 13.21], [-1.64, 0.0, 15.03], [-3.42, 1.98, 16.05], [-1.64, 3.97, 17.08], [-3.87, 0.0, 18.89], [-1.18, 1.98, 19.92], [-3.87, 3.97, 20.95], [-1.64, 0.0, 22.76], [-3.42, 1.98, 23.79], [-1.2, 4.51, 25.03], [-4.27, 0.8, 26.08], [-1.83, 0.11, 28.96], [-3.82, 3.05, 28.92], [-10.65, 5.84, 7.25], [-12.33, 1.9, 8.16], [-10.58, 3.88, 9.28], [-12.83, 5.94, 11.17], [-10.12, 1.98, 12.18], [-12.81, 3.97, 13.21], [-10.57, 0.0, 15.03], [-12.35, 1.98, 16.05], [-10.57, 3.97, 17.08], [-12.81, 0.0, 18.89], [-10.12, 1.98, 19.92], [-12.81, 3.97, 20.95], [-10.57, 0.0, 22.76], [-12.35, 1.98, 23.79], [-10.12, 4.55, 25.06], [-13.16, 0.83, 26.11], [-10.54, 0.66, 28.97], [-12.62, 3.57, 28.96], [-2.16, 5.87, 43.18], [-3.84, 4.88, 40.73], [-2.16, 3.89, 39.55], [-2.16, 5.87, 38.33], [-3.83, 4.87, 35.91], [-2.18, 5.91, 33.47], [-2.15, 3.94, 32.26], [-3.83, 4.95, 30.99], [-5.51, 5.87, 43.18], [-7.19, 4.88, 40.73], [-5.51, 3.89, 39.55], [-5.51, 5.87, 38.33], [-7.18, 4.87, 35.91], [-5.49, 5.91, 33.46], [-5.52, 3.94, 32.26], [-7.19, 4.89, 31.15], [-3.84, 2.9, 43.18], [-5.51, 1.9, 40.73], [-3.84, 0.91, 39.55], [-3.83, 2.9, 38.33], [-5.51, 1.89, 35.91], [-3.83, 2.97, 33.46], [-3.84, 0.98, 32.23], [-5.48, 1.96, 31.05], [-8.86, 5.87, 43.18], [-10.54, 4.88, 40.73], [-8.86, 3.89, 39.55], [-8.86, 5.87, 38.33], [-10.53, 4.87, 35.91], [-8.87, 5.84, 33.49], [-8.86, 3.83, 32.38], [-10.53, 4.7, 31.01], [-7.19, 2.9, 43.18], [-8.86, 1.9, 40.73], [-7.19, 0.91, 39.55], [-7.18, 2.9, 38.33], [-8.86, 1.89, 35.91], [-7.17, 2.87, 33.48], [-7.19, 0.93, 32.31], [-8.9, 1.8, 31.11], [-12.21, 5.87, 43.18], [-0.49, 4.88, 40.73], [-12.21, 3.89, 39.55], [-12.21, 5.87, 38.33], [-0.48, 4.87, 35.91], [-12.2, 5.84, 33.49], [-12.2, 3.82, 32.38], [-0.47, 4.9, 31.16], [-10.54, 2.9, 43.18], [-12.21, 1.9, 40.73], [-10.54, 0.91, 39.55], [-10.53, 2.9, 38.33], [-12.21, 1.89, 35.91], [-10.53, 2.88, 33.5], [-10.53, 0.85, 32.38], [-12.17, 1.8, 31.11], [-0.49, 2.9, 43.18], [-2.16, 1.9, 40.73], [-0.49, 0.91, 39.55], [-0.48, 2.9, 38.33], [-2.16, 1.89, 35.91], [-0.5, 2.87, 33.49], [-0.48, 0.93, 32.32], [-2.19, 1.96, 31.06]], "largest_force_eV_per_A": 0.021}, "notes_on_the_results": {"warnings": ["The joined cell has rearranged, moving an atom of Te in Te by 2.4 Å, and another search could end elsewhere."]}, "run_times": ["structure search with the learned potential PET-MAD and D3 (118 atoms): 164 s on 16 vCPUs (AMD EPYC).", "r²SCAN+rVV10 potentials and edges of a bulk crystal in our DFT code (3 atoms): 4 s on 16 vCPUs (AMD EPYC).", "HSE06 band edges of a bulk crystal in our DFT code (3 atoms): 7 s on 16 vCPUs (AMD EPYC).", "r²SCAN+rVV10 relaxation of a slab in our DFT code, 3 runs (54 to 118 atoms): 86 to 960 s each on 16 vCPUs (AMD EPYC, Intel Xeon).", "r²SCAN+rVV10 single point of a slab in our DFT code (118 atoms): 257 s on 60 vCPUs (AMD EPYC).", "r²SCAN+rVV10 single point of a slab in our DFT code, 2 runs (54 to 64 atoms): 113 to 123 s each on 16 vCPUs (AMD EPYC, Intel Xeon)."]}